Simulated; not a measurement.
{"material": "I4/m Ti₅Te₄(100) on Ibam SiS₂(110)", "family": "metals on semiconductors and insulators", "design": {"substrate": "SiS2", "film": "Ti5Te4", "fit": 1}, "method": "One abrupt interface between two stoichiometric slabs in vacuum, at 0 K, with the film strained to the substrate. Indices are on the axes of each space group's standard setting. Each crystal was relaxed beforehand in r²SCAN+rVV10 in VASP. The learned potential PET-MAD ranked its faces and endings, and with D3 chose the arrangement, and but for magnetic metals and some other magnets set the film's thinning and inner displacements and each slab's far face, which DFT holds as they are. r²SCAN+rVV10 in our DFT code (PAW, 480 eV, dipole correction) relaxed up to 6 Å on each side of the interface, and the same atoms of each slab alone, for up to three pairs of endings. The values are those of the pair with the highest work of separation less the cost of its two cuts, which is the potential's less what the bare slabs gain in DFT. Band edges are those of the unstrained bulk crystals in HSE06, plus any spin–orbit shift from r²SCAN in VASP, lined up by the atoms' potentials in each slab's middle, and followed to the interface along any field there.", "check_against_measurements": {"summary": "The barriers were compared with published measurements on 249 pairs, whatever face was measured and with a pair's two barriers related by its measured gap, and were 0.45 eV off for electrons and 0.53 for holes (root mean square), with the largest misses on wide gaps. Their differences between two substrates under one metal beat predicting none, though for electrons only narrowly without the gaps of over 5 eV, but those between two metals on one substrate didn't: they were 0.44 eV off against 0.38, though 70% of those measured at 0.2 eV or more had the right sign. The works were compared with those of 62 pairs, mostly from liquid drops on ceramics or glass and then raised by 28% (the median by which the solid metals' calculated surface energies exceed their liquids' measured surface tensions), and were 0.76 J/m² too high on average, most of all on nitrides, SiC and diamond, and their differences were worse than predicting none (1.04 against 0.54 J/m²). The dipole is unchecked. Where two metals' barriers were calculated to differ by 0.65 eV or more, the measured difference was typically a third of that, so a ranking of metals is the calculation's, and may not hold in real contacts. The 25 electron barriers that were calculated at 0.6 eV or less, with 1.5 eV or more for holes, were 0.5 eV too low on average. About a fifth of the library was added after this comparison: most of its magnets, ordered alloys and semimetals, every crystal of over 24 atoms, and those with Pr, Nd or a noble gas. Eleven electron barriers with those metals, seven of them Cr's, were then 0.77 eV off, or 0.43 without Cr on BN, which was 2.2 eV too low. Three more were stopped unfinished.", "properties": {"electron barrier": {"bar": "missed, with an error in a change of substrate of 0.63 eV, against a bar of 0.40 and 1.31 for predicting no change", "least_change_taken_as_resolved": "0.65 eV"}, "hole barrier": {"bar": "missed, with an error in a change of substrate of 0.80 eV, against a bar of 0.40 and 1.71 for predicting no change", "least_change_taken_as_resolved": "0.8 eV"}}, "failed": {"a barrier's change between two metals on one substrate": "an error of 0.44 eV, against a bar of 0.40 and 0.38 for predicting no change", "work of separation": "an error in a change of 1.04 J/m², against a bar of 0.45 and 0.54 for predicting no change"}}, "known_limit": "Against measurements of liquid metals on crystals with a gap, this method's works of separation did worse than predicting no change. They are those of ideal, clean faces, and can be many times the measured ones, above all on diamond, SiC and nitrides. Our DFT code often warns that a k-mesh, which is shifted off Γ, lacks the crystal's symmetry. For 107 bulk crystals with that warning, the HSE06 gaps were within 0.1 eV of VASP's. Its effect on the slabs is untested.", "warnings": ["Nothing tests how far the two crystals would react in time, or whether this interface could be grown. Other faces, endings or oxygen contents can give very different values."], "caution": "Some of these results are doubtful; see the notes after them.", "substrate": {"formula": "SiS2", "space_group": "Ibam", "lattice_lengths_A": [5.58, 9.494, 5.525], "face": "(110)", "cells_in_the_ending": 1, "outer_planes_before_relaxing": "S, S at 1.1 Å, Si₂ at 1.6 Å, S at 2.0 Å", "on_the_relaxed_bare_face": "each element's outermost atom lies at a depth of 0.0 Å for S and 1.6 Å for Si", "hse06_gap_eV": 3.88, "r2scan_rvv10_gap_without_spin_orbit_coupling_eV": 3.13, "spin_orbit_coupling_included": false, "bare_ionisation_energy_eV": 6.87, "bare_electron_affinity_eV": 2.99}, "film": {"formula": "Ti5Te4", "space_group": "I4/m", "lattice_lengths_A": [10.152, 10.152, 3.738], "face": "(100)", "cells_in_the_ending": 1, "outer_planes_before_relaxing": "Te, Ti at 0.9 Å, Ti at 1.6 Å, Te at 2.2 Å", "on_the_relaxed_bare_face": "each element's outermost atom lies at a depth of 0.0 Å for Te and 1.2 Å for Ti", "note": "The lattice lengths are the unstrained crystal's, and the bare levels the strained film's.", "bare_work_function_eV": 3.76}, "fit": "4 cells of Ti₅Te₄(100) on 5 of SiS₂(110), with [01-1] along [1-10], in 152.1 Å² and 228 atoms; the film is strained by +2.0% and −1.8% in the plane and −0.1% along its normal", "values": {"electron_barrier_eV": 0.57, "hole_barrier_eV": 3.31, "work_of_separation_J_per_m2": 0.13, "shortest_distance_across_A": 2.65, "interface_dipole_eV": 0.2}, "standard_errors": {}, "definitions": {"electron_barrier_eV": "The substrate's conduction edge less the Fermi level.", "hole_barrier_eV": "The Fermi level less the substrate's valence edge.", "work_of_separation_J_per_m2": "The energy to part the interface into two relaxed slabs, with the film still strained.", "shortest_distance_across_A": "The shortest distance between an atom of the substrate and one of the film.", "interface_dipole_eV": "How far joining raises the film's levels against the substrate's, from where a common vacuum level puts them."}, "search": ["the learned potential PET-MAD, with D3's dispersion, relaxed 32 placings, and has a work of separation of 0.23 J/m² for this one", "SiS₂ ends, before relaxing and in one cell of its face, in S, S at 1.1 Å, Si₂ at 1.6 Å, S at 2.0 Å", "Ti₅Te₄ ends, before relaxing and in one cell of its face, in Te, Ti at 0.9 Å, Ti at 1.6 Å, Te at 2.2 Å"], "other_endings": [], "bonding": "shortest distance across 2.65 Å (Ti–S, the film's atom first); contacts within 1.17 times their covalent radii and 0.7 Å of both atoms' shortest: Ti–S 1.3 per nm² at 2.65–2.66 Å", "structure": {"cell_A": [[0.0, 11.012, 0.0], [-13.811, -5.506, 0.0], [0.0, 0.0, 50.4]], "symbols": "S S Si Si S S S S Si Si S S S S Si Si S S S S Si Si S S S S Si Si S S S S Si Si S S S S Si Si S S S S Si Si S S S S Si Si S S S S Si Si S S S S Si Si S S S S Si Si S S S S Si Si S S S S Si Si S S S S Si Si S S S S Si Si S S S S Si Si S S S S Si Si S S S S Si Si S S S S Si Si S S Te Ti Ti Te Ti Te Ti Ti Te Te Ti Ti Te Ti Te Ti Ti Te Te Ti Ti Te Ti Te Ti Ti Te Te Ti Ti Te Ti Te Ti Ti Te Te Ti Ti Te Ti Te Ti Ti Te Te Ti Ti Te Ti Te Ti Ti Te Te Ti Ti Te Ti Te Ti Ti Te Te Ti Ti Te Ti Te Ti Ti Te Te Ti Ti Te Ti Te Ti Ti Te Te Ti Ti Te Ti Te Ti Ti Te Te Ti Ti Te Ti Te Ti Ti Te Te Ti Ti Te Ti Te Ti Ti Te", "substrate_atoms": 120, "positions_from_the_learned_potential_A": [[-11.05, 2.63, 7.3], [-8.29, 4.53, 8.53], [-12.43, 2.94, 8.89], [-9.67, 2.94, 8.89], [-8.29, 1.35, 9.23], [-11.05, 3.26, 10.49], [-8.29, 5.27, 12.17], [-8.29, 1.71, 13.32], [-6.91, 0.15, 13.75], [-9.67, 0.15, 13.75], [-11.05, 4.09, 14.18], [-11.05, 0.53, 15.33], [-8.29, 2.45, 16.98], [-11.05, 4.39, 18.13], [-9.67, 2.83, 18.56], [-12.43, 2.83, 18.56], [-11.05, 1.26, 18.99], [-8.29, 3.25, 20.14], [-11.52, 5.85, 23.36], [-10.97, 1.94, 22.46], [-9.63, 0.41, 23.08], [-6.79, 0.35, 23.15], [-8.46, 4.53, 24.76], [-8.21, 1.0, 24.59], [-5.53, 2.63, 7.3], [-2.77, 4.53, 8.53], [-6.91, 2.94, 8.89], [-4.15, 2.94, 8.89], [-2.76, 1.35, 9.23], [-5.53, 3.26, 10.49], [-2.76, 5.27, 12.17], [-2.76, 1.71, 13.32], [-1.38, 0.15, 13.75], [-4.14, 0.15, 13.75], [-5.52, 4.09, 14.18], [-5.52, 0.53, 15.33], [-2.76, 2.45, 16.98], [-5.52, 4.39, 18.13], [-4.14, 2.83, 18.56], [-6.91, 2.83, 18.56], [-5.52, 1.26, 18.99], [-2.76, 3.19, 20.16], [-5.99, 5.39, 22.22], [-5.3, 1.89, 22.92], [-4.1, 0.4, 23.84], [-1.48, 0.68, 24.97], [-2.76, 4.39, 23.82], [-3.41, 0.89, 25.9], [-8.29, -2.88, 7.3], [-5.53, -0.98, 8.53], [-9.67, -2.56, 8.89], [-6.91, -2.56, 8.89], [-5.53, 6.86, 9.23], [-8.29, -2.24, 10.49], [-5.52, -0.23, 12.17], [-5.52, 7.22, 13.32], [-4.14, 5.65, 13.75], [-6.91, 5.65, 13.75], [-8.29, -1.42, 14.18], [-8.29, 6.04, 15.33], [-5.52, 7.95, 16.98], [-8.29, -1.11, 18.13], [-6.91, -2.68, 18.56], [-9.67, -2.68, 18.56], [-8.29, 6.77, 18.99], [-5.52, 8.72, 20.15], [-8.16, -0.24, 21.64], [-8.4, 7.62, 23.79], [-7.05, 5.95, 23.98], [-4.29, 5.85, 23.45], [-5.44, -1.24, 23.73], [-5.37, 6.31, 25.25], [-0.0, 2.63, 7.3], [-11.05, -0.98, 8.53], [-1.38, 2.94, 8.89], [-12.43, -2.56, 8.89], [-11.05, -4.15, 9.23], [-0.0, 3.26, 10.49], [-11.05, -0.23, 12.17], [-11.05, -3.79, 13.32], [-9.67, 5.65, 13.75], [-12.43, 5.65, 13.75], [-13.81, -1.42, 14.18], [-13.81, -4.98, 15.33], [-11.05, -3.06, 16.98], [-13.81, -1.11, 18.13], [-12.43, -2.68, 18.56], [-1.38, 2.83, 18.56], [-13.81, -4.24, 18.99], [-11.05, -2.32, 20.16], [-0.07, 5.14, 21.58], [-0.16, 2.37, 25.05], [-12.5, -4.68, 25.19], [-9.78, 6.19, 24.55], [-11.1, -1.02, 23.72], [-10.8, -4.28, 26.39], [-2.76, 8.14, 7.3], [-0.0, 10.03, 8.53], [-4.14, 8.45, 8.89], [-1.39, 8.45, 8.89], [-0.0, 6.86, 9.23], [-2.77, 8.77, 10.49], [-13.81, 5.27, 12.17], [-13.81, 1.71, 13.32], [-12.43, 0.15, 13.75], [-1.38, 5.65, 13.75], [-2.76, 9.6, 14.18], [-2.76, 6.04, 15.33], [-13.81, 2.45, 16.98], [-2.76, 9.9, 18.13], [-1.38, 8.33, 18.56], [-4.14, 8.33, 18.56], [-2.76, 6.77, 18.99], [-13.81, 3.23, 20.15], [-2.15, 0.19, 23.01], [-3.04, 7.34, 22.57], [-1.5, 5.91, 22.98], [-12.46, 0.48, 22.95], [-0.07, 10.24, 25.78], [-0.08, 6.93, 24.21], [-12.83, 2.53, 43.1], [-11.73, 0.25, 41.92], [-0.37, 9.71, 41.31], [-10.65, -2.1, 40.86], [-9.61, 0.56, 40.17], [-12.01, 4.67, 39.65], [-12.04, -0.56, 38.94], [-0.51, 9.35, 38.33], [-12.85, -3.01, 37.97], [-9.82, 0.01, 37.36], [-11.77, 5.58, 37.04], [-10.66, -2.47, 36.4], [-0.25, 10.28, 35.73], [-13.06, -3.57, 35.14], [-12.05, -0.91, 34.55], [-12.0, 4.97, 33.89], [-0.53, 3.8, 33.25], [-12.84, 2.5, 32.94], [-13.27, -4.13, 32.32], [-11.78, 0.03, 31.97], [-0.26, 9.94, 31.31], [-10.64, -2.19, 30.64], [-13.04, 1.97, 30.15], [-12.0, 4.61, 29.42], [-11.98, -0.34, 29.06], [-0.52, 9.25, 28.21], [-9.92, -0.13, 27.28], [-2.48, 9.41, 43.1], [-1.37, 7.14, 41.92], [-3.82, 0.07, 41.31], [-0.29, 4.79, 40.86], [-13.07, 1.94, 40.17], [-1.65, 0.54, 39.65], [-1.68, 6.32, 38.94], [-3.97, -0.29, 38.33], [-2.49, 3.87, 37.97], [-13.27, 1.38, 37.36], [-1.41, 1.45, 37.04], [-0.3, 4.41, 36.4], [-3.7, 0.65, 35.73], [-2.7, 3.31, 35.14], [-1.69, 5.98, 34.55], [-1.64, 0.84, 33.89], [-3.99, 5.18, 33.25], [-2.48, 9.39, 32.89], [-2.91, 2.75, 32.31], [-1.43, 6.94, 31.96], [-3.72, 0.31, 31.28], [-0.31, 4.72, 30.67], [-2.67, 8.87, 30.06], [-1.63, 0.51, 29.37], [-1.57, 6.57, 29.02], [-3.95, -0.41, 28.15], [-13.25, 1.36, 27.32], [-5.93, -0.22, 43.1], [-4.82, 8.51, 41.92], [-7.27, 1.45, 41.31], [-3.74, 6.16, 40.86], [-2.71, 8.82, 40.17], [-5.11, 1.92, 39.65], [-5.13, 7.7, 38.94], [-7.42, 1.09, 38.33], [-5.94, 5.25, 37.97], [-2.91, 8.27, 37.36], [-4.86, 2.83, 37.04], [-3.75, 5.79, 36.4], [-7.15, 2.02, 35.73], [-6.15, 4.69, 35.14], [-5.15, 7.35, 34.55], [-5.1, 2.21, 33.89], [-7.44, 6.55, 33.25], [-5.92, -0.26, 32.9], [-6.36, 4.12, 32.31], [-4.87, 8.31, 31.95], [-7.15, 1.66, 31.31], [-3.74, 6.11, 30.63], [-6.12, -0.8, 30.08], [-5.11, 1.83, 29.35], [-5.0, 7.95, 28.97], [-7.54, 0.87, 28.33], [-2.88, 8.23, 27.16], [-9.38, 1.15, 43.1], [-8.28, -1.12, 41.92], [-10.73, 2.83, 41.31], [-7.19, 7.54, 40.86], [-6.16, -0.81, 40.17], [-8.56, 3.29, 39.65], [-8.58, -1.94, 38.94], [-10.87, 2.46, 38.33], [-9.4, 6.62, 37.97], [-6.37, -1.37, 37.36], [-8.31, 4.2, 37.04], [-7.2, 7.16, 36.4], [-10.61, 3.4, 35.73], [-9.6, 6.06, 35.14], [-8.6, -2.28, 34.55], [-8.55, 3.59, 33.89], [-10.89, -3.08, 33.25], [-9.37, 1.12, 32.92], [-9.81, 5.51, 32.32], [-8.32, -1.35, 31.96], [-10.63, 3.05, 31.34], [-7.17, 7.46, 30.63], [-9.59, 0.56, 30.13], [-8.54, 3.22, 29.43], [-8.45, -1.73, 28.99], [-10.89, 2.23, 28.4], [-6.37, -1.39, 27.2]], "relaxed_positions_A": [[-11.05, 2.63, 7.3], [-8.29, 4.53, 8.53], [-12.43, 2.94, 8.89], [-9.67, 2.94, 8.89], [-8.29, 1.35, 9.23], [-11.05, 3.26, 10.49], [-8.29, 5.27, 12.17], [-8.29, 1.71, 13.32], [-6.91, 0.15, 13.75], [-9.67, 0.15, 13.75], [-11.05, 4.09, 14.18], [-11.05, 0.53, 15.33], [-8.29, 2.45, 16.98], [-11.05, 4.39, 18.13], [-9.67, 2.83, 18.56], [-12.43, 2.83, 18.56], [-11.05, 1.26, 18.99], [-8.29, 3.24, 20.13], [-11.52, 5.8, 23.34], [-10.98, 1.94, 22.47], [-9.63, 0.4, 23.1], [-6.79, 0.34, 23.17], [-8.44, 4.52, 24.7], [-8.23, 0.96, 24.61], [-5.53, 2.63, 7.3], [-2.77, 4.53, 8.53], [-6.91, 2.94, 8.89], [-4.15, 2.94, 8.89], [-2.76, 1.35, 9.23], [-5.53, 3.26, 10.49], [-2.76, 5.27, 12.17], [-2.76, 1.71, 13.32], [-1.38, 0.15, 13.75], [-4.14, 0.15, 13.75], [-5.52, 4.09, 14.18], [-5.52, 0.53, 15.33], [-2.76, 2.45, 16.98], [-5.52, 4.39, 18.13], [-4.14, 2.83, 18.56], [-6.91, 2.83, 18.56], [-5.52, 1.26, 18.99], [-2.77, 3.19, 20.15], [-5.98, 5.42, 22.17], [-5.32, 1.88, 22.94], [-4.09, 0.4, 23.87], [-1.48, 0.67, 24.97], [-2.78, 4.39, 23.75], [-3.41, 0.88, 25.92], [-8.29, -2.88, 7.3], [-5.53, -0.98, 8.53], [-9.67, -2.56, 8.89], [-6.91, -2.56, 8.89], [-5.53, 6.86, 9.23], [-8.29, -2.24, 10.49], [-5.52, -0.23, 12.17], [-5.52, 7.22, 13.32], [-4.14, 5.65, 13.75], [-6.91, 5.65, 13.75], [-8.29, -1.42, 14.18], [-8.29, 6.04, 15.33], [-5.52, 7.95, 16.98], [-8.29, -1.11, 18.13], [-6.91, -2.68, 18.56], [-9.67, -2.68, 18.56], [-8.29, 6.77, 18.99], [-5.52, 8.72, 20.14], [-8.17, -0.22, 21.63], [-8.42, 7.6, 23.73], [-7.05, 5.96, 23.94], [-4.3, 5.87, 23.41], [-5.45, -1.23, 23.74], [-5.37, 6.34, 25.2], [-0.0, 2.63, 7.3], [-11.05, -0.98, 8.53], [-1.38, 2.94, 8.89], [-12.43, -2.56, 8.89], [-11.05, -4.15, 9.23], [-0.0, 3.26, 10.49], [-11.05, -0.23, 12.17], [-11.05, -3.79, 13.32], [-9.67, 5.65, 13.75], [-12.43, 5.65, 13.75], [-13.81, -1.42, 14.18], [-13.81, -4.98, 15.33], [-11.05, -3.06, 16.98], [-13.81, -1.11, 18.13], [-12.43, -2.68, 18.56], [-1.38, 2.83, 18.56], [-13.81, -4.24, 18.99], [-11.05, -2.32, 20.15], [-0.07, 5.17, 21.55], [-0.14, 2.35, 24.99], [-12.5, -4.71, 25.18], [-9.79, 6.17, 24.53], [-11.12, -1.02, 23.68], [-10.78, -4.32, 26.37], [-2.76, 8.14, 7.3], [-0.0, 10.03, 8.53], [-4.14, 8.45, 8.89], [-1.39, 8.45, 8.89], [-0.0, 6.86, 9.23], [-2.77, 8.77, 10.49], [-13.81, 5.27, 12.17], [-13.81, 1.71, 13.32], [-12.43, 0.15, 13.75], [-1.38, 5.65, 13.75], [-2.76, 9.6, 14.18], [-2.76, 6.04, 15.33], [-13.81, 2.45, 16.98], [-2.76, 9.9, 18.13], [-1.38, 8.33, 18.56], [-4.14, 8.33, 18.56], [-2.76, 6.77, 18.99], [-13.81, 3.23, 20.14], [-2.16, 0.17, 23.0], [-3.04, 7.36, 22.53], [-1.5, 5.93, 22.96], [-12.47, 0.48, 22.96], [-0.09, 10.24, 25.8], [-0.1, 6.9, 24.22], [-12.82, 2.54, 43.12], [-11.72, 0.27, 41.94], [-0.36, 9.72, 41.34], [-10.63, -2.08, 40.88], [-9.6, 0.58, 40.19], [-12.0, 4.68, 39.68], [-12.02, -0.54, 38.96], [-0.5, 9.36, 38.35], [-12.83, -3.0, 37.99], [-9.81, 0.02, 37.38], [-11.75, 5.59, 37.06], [-10.64, -2.46, 36.42], [-0.23, 10.3, 35.76], [-13.04, -3.56, 35.16], [-12.04, -0.89, 34.57], [-11.99, 4.98, 33.91], [-0.52, 3.81, 33.27], [-12.83, 2.52, 32.94], [-13.25, -4.11, 32.34], [-11.76, 0.04, 31.98], [-0.24, 9.98, 31.34], [-10.64, -2.17, 30.66], [-13.06, 1.97, 30.17], [-12.0, 4.57, 29.43], [-11.99, -0.32, 29.12], [-0.53, 9.23, 28.21], [-9.92, -0.17, 27.33], [-2.46, 9.43, 43.12], [-1.36, 7.15, 41.94], [-3.81, 0.09, 41.34], [-0.28, 4.8, 40.88], [-13.05, 1.96, 40.19], [-1.64, 0.55, 39.68], [-1.66, 6.34, 38.96], [-3.95, -0.27, 38.35], [-2.48, 3.88, 37.99], [-13.26, 1.4, 37.38], [-1.39, 1.46, 37.06], [-0.28, 4.42, 36.42], [-3.69, 0.66, 35.76], [-2.68, 3.33, 35.16], [-1.68, 5.99, 34.57], [-1.63, 0.85, 33.91], [-3.97, 5.19, 33.27], [-2.47, 9.42, 32.89], [-2.9, 2.77, 32.33], [-1.43, 6.96, 31.98], [-3.7, 0.34, 31.3], [-0.31, 4.75, 30.71], [-2.66, 8.86, 30.07], [-1.64, 0.49, 29.4], [-1.55, 6.59, 29.06], [-3.94, -0.45, 28.15], [-13.23, 1.35, 27.36], [-5.91, -0.21, 43.12], [-4.81, 8.53, 41.94], [-7.26, 1.47, 41.34], [-3.73, 6.18, 40.88], [-2.69, 8.84, 40.19], [-5.09, 1.93, 39.68], [-5.12, 7.71, 38.96], [-7.41, 1.1, 38.35], [-5.93, 5.26, 37.99], [-2.9, 8.28, 37.38], [-4.85, 2.84, 37.06], [-3.74, 5.8, 36.42], [-7.14, 2.04, 35.76], [-6.14, 4.7, 35.16], [-5.13, 7.37, 34.57], [-5.08, 2.23, 33.91], [-7.43, 6.57, 33.27], [-5.9, -0.24, 32.9], [-6.34, 4.15, 32.34], [-4.86, 8.32, 31.96], [-7.12, 1.7, 31.34], [-3.73, 6.12, 30.65], [-6.11, -0.81, 30.11], [-5.12, 1.8, 29.36], [-5.01, 7.98, 29.04], [-7.59, 0.85, 28.37], [-2.89, 8.17, 27.2], [-9.37, 1.17, 43.12], [-8.26, -1.11, 41.94], [-10.71, 2.84, 41.34], [-7.18, 7.55, 40.88], [-6.15, -0.8, 40.19], [-8.54, 3.31, 39.68], [-8.57, -1.92, 38.96], [-10.86, 2.48, 38.35], [-9.38, 6.64, 37.99], [-6.35, -1.35, 37.38], [-8.3, 4.22, 37.06], [-7.19, 7.18, 36.42], [-10.59, 3.41, 35.76], [-9.59, 6.08, 35.16], [-8.58, -2.27, 34.57], [-8.53, 3.6, 33.91], [-10.88, -3.07, 33.27], [-9.35, 1.14, 32.92], [-9.8, 5.53, 32.34], [-8.32, -1.33, 31.97], [-10.62, 3.1, 31.37], [-7.17, 7.47, 30.67], [-9.59, 0.54, 30.16], [-8.54, 3.21, 29.46], [-8.41, -1.73, 29.05], [-10.86, 2.19, 28.42], [-6.37, -1.39, 27.24]], "largest_force_eV_per_A": 0.042}, "notes_on_the_results": {"warnings": ["The joined cell has rearranged, moving an atom of S in SiS₂ by 2.2 Å, and another search could end elsewhere."]}, "run_times": ["structure search with the learned potential PET-MAD and D3 (228 atoms): 635 s on 16 vCPUs (AMD EPYC).", "r²SCAN+rVV10 potentials and edges of a bulk crystal in our DFT code (6 atoms): 4 s on 16 vCPUs (AMD EPYC).", "HSE06 band edges of a bulk crystal in our DFT code (6 atoms): 7 s on 16 vCPUs (AMD EPYC).", "r²SCAN+rVV10 relaxation of a slab in our DFT code, 3 runs (108 to 228 atoms): 122 to 1,418 s each on 16 vCPUs (Intel Xeon).", "r²SCAN+rVV10 single point of a slab in our DFT code (228 atoms): 578 s on 60 vCPUs (Intel Xeon).", "r²SCAN+rVV10 single point of a slab in our DFT code, 2 runs (108 to 120 atoms): 120 to 399 s each on 16 vCPUs (Intel Xeon)."]}